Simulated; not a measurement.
{"formula": "La3ScP5", "space_group": "P6_3/mcm", "property": "Bader charges", "method": {"name": "r²SCAN, with Bader's analysis of the density", "program": "our DFT code", "known_error": "In our tests on over 100 crystals, our DFT code's and VASP's mean charges of an element differed by 0.01 e in the median, and by about 0.3 e at most, in perchlorates, where our DFT code's match a calculation with all the electrons."}, "notes": ["Sites are numbered by element in the order of the structure's list, and are given only where an element's atoms differ by 0.05 e or more.", "A Bader charge is not an oxidation state: in a salt it's usually smaller, and in an alloy it also counts how the atoms share the space.", "Our own script averages the atoms' charges, and gives any maximum of the density on a bond between two like atoms of a non-metal or metalloid to those atoms.", "Electrons between the atoms, as in an electride, count as an atom's unless the density has a maximum there."], "values": {"mean_charges_e": {"La": 1.65, "Sc": 1.6, "P": -1.31}, "charges_of_unlike_sites_e": {"P1": -1.1, "P2": -1.46}, "mean_basin_volumes_Å3": {"La": 20.6, "Sc": 10.1, "P": 25.6}}, "structure": {"cell": {"a": 8.839, "c": 5.909}, "sites": [["La", "6g", 0.3815, 0, 0.25], ["Sc", "2b", 0, 0, 0], ["P", "4d", "1/3", "2/3", 0], ["P", "6g", 0.7513, 0, 0.25]], "relaxed_in": "r²SCAN", "starting_structure": "a guess, made by putting other elements into another crystal's structure, and relaxing or resizing it with learned potentials"}, "ground_state": {"method": "r²SCAN", "program": "our DFT code", "energy_above_hull_meV_per_atom": 167, "magnetic_order": "none"}, "run_times": {"this_property": ["Our DFT code, r²SCAN single point with Bader charges (18 atoms, 324 k-points): 18 s on 16 vCPUs (AMD EPYC)."]}}